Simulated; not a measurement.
{"formula": "SrSn3I8", "space_group": "R-3m", "property": "effective masses", "method": {"name": "r²SCAN+rVV10 without spin–orbit coupling or phonons, as the bare bands' conductivity masses, averaged over each edge's carriers at 300 K", "program": "The DFT code and BoltzTraP2 26.3.1", "known_error": "In our tests against HSE06 with spin–orbit coupling, r²SCAN's mean masses were 8% off for the electrons of 12 semiconductors and 13% off for the holes of nine, which were mostly too light."}, "notes": ["A carrier's mass is the harmonic mean over directions.", "The distance to the next band is the least at one k-point, among the states within 0.1 eV of the edge.", "Spin–orbit coupling on its heavy atoms can change the masses markedly.", "Coordinates of k are in the reciprocal axes of the conventional cell.", "The remaining notes are on the crystal's structure and ground state.", "The gap of a halide in r²SCAN+rVV10 is typically 25 to 35% too narrow, by our tests.", "With spin–orbit coupling a gap in r²SCAN+rVV10 is usually too narrow, so it needn't be nearer the real one than the gap without."], "structure": {"cell": {"a": 9.108, "c": 21.103}, "sites": [["Sr", "3a", 0, 0, 0], ["Sn", "9e", 0.5, 0, 0], ["I", "6c", 0, 0, 0.2466], ["I", "18h", 0.1631, 0.8369, 0.5795]], "relaxed_in": "r²SCAN+rVV10", "starting_structure": "a guess, made by putting other elements into another crystal's structure, and relaxing or resizing it with learned potentials"}, "values": {"electron_mass_mₑ": 0.44, "electron_masses_by_direction_mₑ": {"in the ab plane": 0.32, "along c": 2.0}, "electron_density_of_states_mass_mₑ": 0.55, "effective_density_of_conduction_states_at_300_K_per_cm3": 1e+19, "conduction_bottom_at": "zone-boundary point k = (0, 0, 1.5)", "distance_to_the_next_conduction_band_eV": 0.53, "hole_mass_mₑ": 1.0, "hole_masses_by_direction_mₑ": {"in the ab plane": 1.0, "along c": 1.0}, "hole_density_of_states_mass_mₑ": 2.8, "effective_density_of_valence_states_at_300_K_per_cm3": 1.2e+20, "valence_top_at": "zone-boundary point k = (0, 0.5, 1)", "distance_to_the_next_valence_band_eV": 0.01}, "ground_state": {"method": "r²SCAN+rVV10", "program": "dft", "energy_above_hull_meV_per_atom": 7, "magnetic_order": "none"}, "run_times": {"this_property": ["r²SCAN+rVV10 single point with band energies (12 atoms, 3×3×3 k-mesh, bands at 19 k-points): 28 s on 4 vCPUs (Intel Xeon).", "r²SCAN+rVV10 single point with band energies, 5 runs (12 atoms, 3×3×3 k-mesh): from 14 s (bands at 266 k-points) to 49 s (bands at 320 k-points) on 16 vCPUs, summing to 2.7 min.", "BoltzTraP2, band interpolation and Boltzmann transport (12 atoms, 6 bands, 637 irreducible k-points): 16 s on 4 vCPUs (AMD EPYC).", "Together these used 46 vCPU-minutes."]}}